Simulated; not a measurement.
{"series": "Ordered monolayers: R = octyl; Ge–H* + R–C≡CH → Ge–CH=CHR*", "what_changes": "the face", "about": "These values are gathered from the members' own records, and the series may have further members that aren't given here. A pair of members is compared in the methods that have both. The methods disagree on it if two put it in opposite orders, each by more than any stated margin, and it's otherwise too close to tell if one is within that margin. Signs are counted likewise. A percentage is null where the mean size is within the margin. Agreement between methods doesn't show that they're right.", "quantities": [{"quantity": "the energy of the equation, per molecule, in eV", "methods_and_checks": ["Plane-wave PAW DFT in VASP 6.6.1, at 0 K with no vibrations. rev-vdW-DF2 relaxed the structures, and r²SCAN+rVV10, optB88-vdW and BEEF-vdW are single points on those. Each member's value is that of its density nearest to close packing, of up to three, leaving out any so crowded that a sparser layer is over 0.1 eV lower per molecule and lower even per area, and if possible any with an unbound molecule. Its note gives that density, which also moves its values. These calculations missed our marks against measured monolayers, as their changes of work function are off by 69 to 87%, mostly too negative, and their energies are unchecked. A second, harder search of 55 random layers found a packing over 0.1 eV lower for 3 of them, by up to 0.3 eV (16%). It moved their changes of work function, which depend strongly on the packing, by about 0.14 eV (12%) on average, and by up to 1.6 eV."], "members": [{"member": "Ge(100)-(2×1), with one H on each dimer atom", "note": "At 3.13 molecules per nm².", "rev-vdW-DF2": -2.49, "r²SCAN+rVV10": -2.61, "optB88-vdW": -2.76, "BEEF-vdW": -2.19}, {"member": "Ge(111), with one H on each top Ge atom", "note": "At 3.61 molecules per nm².", "rev-vdW-DF2": -2.49, "r²SCAN+rVV10": -2.6, "optB88-vdW": -2.77, "BEEF-vdW": -2.24}], "agreement": {"margin": 0.1, "all methods": {"on_each_member's_sign": {"agree": 2, "disagree": 0}, "on_each_pair's_order": {"agree": 0, "disagree": 0, "too_close_to_tell": 1}}, "r²SCAN+rVV10 against rev-vdW-DF2": {"on_each_member's_sign": {"agree": 2, "disagree": 0}, "on_each_pair's_order": {"agree": 0, "disagree": 0, "too_close_to_tell": 1}, "mean_difference": -0.115, "mean_absolute_difference_as_percent_of_the_mean_size": 4.6, "mean_absolute_difference_in_changes_between_members_as_percent_of_their_mean_size": null}, "optB88-vdW against rev-vdW-DF2": {"on_each_member's_sign": {"agree": 2, "disagree": 0}, "on_each_pair's_order": {"agree": 0, "disagree": 0, "too_close_to_tell": 1}, "mean_difference": -0.275, "mean_absolute_difference_as_percent_of_the_mean_size": 11.0, "mean_absolute_difference_in_changes_between_members_as_percent_of_their_mean_size": null}, "BEEF-vdW against rev-vdW-DF2": {"on_each_member's_sign": {"agree": 2, "disagree": 0}, "on_each_pair's_order": {"agree": 0, "disagree": 0, "too_close_to_tell": 1}, "mean_difference": 0.275, "mean_absolute_difference_as_percent_of_the_mean_size": 11.0, "mean_absolute_difference_in_changes_between_members_as_percent_of_their_mean_size": null}}}, {"quantity": "the change of work function, in eV", "methods_and_checks": ["Plane-wave PAW DFT in VASP 6.6.1, at 0 K with no vibrations. rev-vdW-DF2 relaxed the structures, and r²SCAN+rVV10, optB88-vdW and BEEF-vdW are single points on those. Each member's value is that of its density nearest to close packing, of up to three, leaving out any so crowded that a sparser layer is over 0.1 eV lower per molecule and lower even per area, and if possible any with an unbound molecule. Its note gives that density, which also moves its values. These calculations missed our marks against measured monolayers, as their changes of work function are off by 69 to 87%, mostly too negative, and their energies are unchecked. A second, harder search of 55 random layers found a packing over 0.1 eV lower for 3 of them, by up to 0.3 eV (16%). It moved their changes of work function, which depend strongly on the packing, by about 0.14 eV (12%) on average, and by up to 1.6 eV."], "members": [{"member": "Ge(100)-(2×1), with one H on each dimer atom", "note": "At 3.13 molecules per nm².", "rev-vdW-DF2": -0.77, "r²SCAN+rVV10": -0.78, "optB88-vdW": -0.78, "BEEF-vdW": -0.79}, {"member": "Ge(111), with one H on each top Ge atom", "note": "At 3.61 molecules per nm².", "rev-vdW-DF2": -0.87, "r²SCAN+rVV10": -0.88, "optB88-vdW": -0.88, "BEEF-vdW": -0.88}], "agreement": {"margin": 0.3, "all methods": {"on_each_member's_sign": {"agree": 2, "disagree": 0}, "on_each_pair's_order": {"agree": 0, "disagree": 0, "too_close_to_tell": 1}}, "r²SCAN+rVV10 against rev-vdW-DF2": {"on_each_member's_sign": {"agree": 2, "disagree": 0}, "on_each_pair's_order": {"agree": 0, "disagree": 0, "too_close_to_tell": 1}, "mean_difference": -0.01, "mean_absolute_difference_as_percent_of_the_mean_size": 1.2, "mean_absolute_difference_in_changes_between_members_as_percent_of_their_mean_size": null}, "optB88-vdW against rev-vdW-DF2": {"on_each_member's_sign": {"agree": 2, "disagree": 0}, "on_each_pair's_order": {"agree": 0, "disagree": 0, "too_close_to_tell": 1}, "mean_difference": -0.01, "mean_absolute_difference_as_percent_of_the_mean_size": 1.2, "mean_absolute_difference_in_changes_between_members_as_percent_of_their_mean_size": null}, "BEEF-vdW against rev-vdW-DF2": {"on_each_member's_sign": {"agree": 2, "disagree": 0}, "on_each_pair's_order": {"agree": 0, "disagree": 0, "too_close_to_tell": 1}, "mean_difference": -0.015, "mean_absolute_difference_as_percent_of_the_mean_size": 1.8, "mean_absolute_difference_in_changes_between_members_as_percent_of_their_mean_size": null}}}]}